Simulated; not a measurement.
{"series": "Paramagnetic pairs with C on a site of O in bixbyite In₂O₃, at the charge 0", "what_changes": "its partner (a small v is a vacancy)", "about": "These values are gathered from the members' own records, and the series may have further members that aren't given here. A pair of members is compared in the methods that have both. The methods disagree on it if two put it in opposite orders, each by more than any stated margin, and it's otherwise too close to tell if one is within that margin. Signs are counted likewise. A percentage is null where the mean size is within the margin. Agreement between methods doesn't show that they're right.", "quantities": [{"quantity": "the principal hyperfine coupling of ¹¹⁵In, for the shell and along the axis where it's largest in HSE06, in MHz", "methods_and_checks": ["These are calculated by DFT in VASP, in HSE06, a dielectric-dependent PBE0, r²SCAN and PBEsol, all at HSE06's static structure, with no spin–orbit coupling. Even in the hybrids, a small isotropic part can be off by tens of per cent or more for that reason, as each record's tests on radicals show. Each cell has one k-point. For the same spin density a coupling goes as 1/S. Against measured couplings, HSE06's median error in size was 7% for nuclei other than transition-metal guests' own, which passed our check, and 39% for those, which missed it: d³ and d⁵ ions were too small, and the d⁷ and d⁸ ions of Co, Ni and Cu too large."], "members": [{"member": "F_O, S = 1/2", "note": "never the lowest charge", "HSE06": 456.0, "DD-PBE0": 448.0, "r²SCAN": 359.0, "PBEsol": 365.0}, {"member": "H_i, S = 1/2", "note": "never the lowest charge. In PBEsol this coupling differs between the one k-point and a mesh by 18% of the larger.", "HSE06": -102.0, "DD-PBE0": -100.0, "r²SCAN": -106.0, "PBEsol": -81.9}, {"member": "Sn_In, S = 1/2", "note": "on site 1 of In's 2 kinds (6 O at a mean 2.18 Å in the crystal)", "HSE06": 526.0, "DD-PBE0": 520.0, "r²SCAN": 447.0, "PBEsol": 531.0}], "agreement": {"margin": 1.0, "all methods": {"on_each_member's_sign": {"agree": 3, "disagree": 0}, "on_each_pair's_order": {"agree": 3, "disagree": 0}}, "DD-PBE0 against HSE06": {"on_each_member's_sign": {"agree": 3, "disagree": 0}, "on_each_pair's_order": {"agree": 3, "disagree": 0}, "mean_difference": -4.0, "mean_absolute_difference_as_percent_of_the_mean_size": 1.5, "mean_absolute_difference_in_changes_between_members_as_percent_of_their_mean_size": 1.6}, "r²SCAN against HSE06": {"on_each_member's_sign": {"agree": 3, "disagree": 0}, "on_each_pair's_order": {"agree": 3, "disagree": 0}, "mean_difference": -60.0, "mean_absolute_difference_as_percent_of_the_mean_size": 16.6, "mean_absolute_difference_in_changes_between_members_as_percent_of_their_mean_size": 14.8}, "PBEsol against HSE06": {"on_each_member's_sign": {"agree": 3, "disagree": 0}, "on_each_pair's_order": {"agree": 3, "disagree": 0}, "mean_difference": -22.0, "mean_absolute_difference_as_percent_of_the_mean_size": 10.7, "mean_absolute_difference_in_changes_between_members_as_percent_of_their_mean_size": 17.7}}}, {"quantity": "the principal hyperfine coupling of ¹⁷O, for the shell and along the axis where it's largest in HSE06, in MHz", "methods_and_checks": ["These are calculated by DFT in VASP, in HSE06, a dielectric-dependent PBE0, r²SCAN and PBEsol, all at HSE06's static structure, with no spin–orbit coupling. Even in the hybrids, a small isotropic part can be off by tens of per cent or more for that reason, as each record's tests on radicals show. Each cell has one k-point. For the same spin density a coupling goes as 1/S. Against measured couplings, HSE06's median error in size was 7% for nuclei other than transition-metal guests' own, which passed our check, and 39% for those, which missed it: d³ and d⁵ ions were too small, and the d⁷ and d⁸ ions of Co, Ni and Cu too large."], "members": [{"member": "F_O, S = 1/2", "note": "never the lowest charge", "HSE06": -75.0, "DD-PBE0": -74.7, "r²SCAN": -78.5, "PBEsol": -72.5}, {"member": "H_i, S = 1/2", "note": "never the lowest charge", "HSE06": -67.8, "DD-PBE0": -67.4, "r²SCAN": -68.2, "PBEsol": -62.8}, {"member": "Sn_In, S = 1/2", "note": "on site 1 of In's 2 kinds (6 O at a mean 2.18 Å in the crystal)", "HSE06": -45.2, "DD-PBE0": -45.1, "r²SCAN": -46.1, "PBEsol": -42.6}], "agreement": {"margin": 1.0, "all methods": {"on_each_member's_sign": {"agree": 3, "disagree": 0}, "on_each_pair's_order": {"agree": 3, "disagree": 0}}, "DD-PBE0 against HSE06": {"on_each_member's_sign": {"agree": 3, "disagree": 0}, "on_each_pair's_order": {"agree": 3, "disagree": 0}, "mean_difference": 0.267, "mean_absolute_difference_as_percent_of_the_mean_size": 0.4, "mean_absolute_difference_in_changes_between_members_as_percent_of_their_mean_size": 1.0}, "r²SCAN against HSE06": {"on_each_member's_sign": {"agree": 3, "disagree": 0}, "on_each_pair's_order": {"agree": 3, "disagree": 0}, "mean_difference": -1.6, "mean_absolute_difference_as_percent_of_the_mean_size": 2.6, "mean_absolute_difference_in_changes_between_members_as_percent_of_their_mean_size": 10.4}, "PBEsol against HSE06": {"on_each_member's_sign": {"agree": 3, "disagree": 0}, "on_each_pair's_order": {"agree": 3, "disagree": 0}, "mean_difference": 3.37, "mean_absolute_difference_as_percent_of_the_mean_size": 5.4, "mean_absolute_difference_in_changes_between_members_as_percent_of_their_mean_size": 8.4}}}]}